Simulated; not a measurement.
{"material": "R-3m GeSb₂Te₄(0001) on P-3m1 BaMg₂Bi₂(0001)", "family": "junctions of semiconductors and insulators", "design": {"substrate": "BaMg2Bi2", "film": "GeSb2Te4", "fit": 1}, "method": "One abrupt interface between two stoichiometric slabs in vacuum, at 0 K, with the film strained to the substrate. Indices are on the axes of each space group's standard setting. Each crystal was relaxed beforehand in r²SCAN+rVV10 in VASP. The learned potential PET-MAD ranked its faces and endings, and with D3 chose the arrangement, and but for magnetic metals and some other magnets set the film's thinning and inner displacements and each slab's far face, which DFT holds as they are. r²SCAN+rVV10 in our DFT code (PAW, 480 eV, dipole correction) relaxed up to 6 Å on each side of the interface, and the same atoms of each slab alone, for up to three pairs of endings. The values are those of the pair with the highest work of separation less the cost of its two cuts, which is the potential's less what the bare slabs gain in DFT. Band edges are those of the unstrained bulk crystals in HSE06, plus any spin–orbit shift, lined up by the atoms' potentials in each slab's middle, and followed to the interface along any field there. The spin–orbit shifts of BaMg₂Bi₂ and GeSb₂Te₄ are HSE06's own, on that build. They're how far the whole zone's edges move, against the mean potential, when the coupling is turned on.", "check_against_measurements": {"summary": "The valence offsets were compared with published measurements on 103 pairs, whatever face was measured, and the conduction offsets on 40, many of them derived from measured gaps. They were 0.91 and 0.93 eV off (root mean square). Half of the valence offsets were within 0.38 eV, but 19 missed by over 1 eV, and the worst by 3.9 eV. Sorted afterwards, those with a face that is said to be made neutral by a partly filled plane, or with a warning of a field, did no better than predicting no change, and those with a gap of over 6 eV were about 1.2 eV off. The work and the dipole are unchecked. About a fifth of the library was added after this comparison: most of its magnets, ordered alloys and semimetals, every crystal of over 24 atoms, and those with Pr, Nd or a noble gas.", "properties": {"valence offset": {"bar": "missed, with a mean error in a change of 0.92 eV, against a bar of 0.35 and 1.76 for predicting no change", "least_change_taken_as_resolved": "0.95 eV"}, "conduction offset": {"bar": "missed, with a mean error in a change of 0.70 eV, against a bar of 0.35 and 1.42 for predicting no change", "least_change_taken_as_resolved": "0.95 eV"}}}, "known_limit": "Our DFT code often warns that a k-mesh, which is shifted off Γ, lacks the crystal's symmetry. For 107 bulk crystals with that warning, the HSE06 gaps were within 0.1 eV of VASP's. Its effect on the slabs is untested.", "warnings": ["GeSb₂Te₄ is a small ordered cell, which stands for a crystal whose mixed atoms are usually disordered. Its gap and band edges may differ from a random one's by a few tenths of an eV.", "Nothing tests how far the two crystals would react in time, or whether this interface could be grown. Other faces, endings or oxygen contents can give very different values."], "caution": "Some of these results are doubtful; see the notes after them.", "substrate": {"formula": "BaMg2Bi2", "space_group": "P-3m1", "lattice_lengths_A": [4.86, 4.86, 8.248], "face": "(0001)", "cells_in_the_ending": 1, "outer_planes_before_relaxing": "Mg, Bi at 0.9 Å", "on_the_relaxed_bare_face": "each element's outermost atom lies at a depth of 0.0 Å for Mg, 0.6 Å for Bi and 2.9 Å for Ba", "hse06_gap_eV": 0.49, "r2scan_rvv10_gap_without_spin_orbit_coupling_eV": 1.05, "spin_orbit_coupling_included": true, "bare_ionisation_energy_eV": 3.51, "bare_electron_affinity_eV": 3.02}, "film": {"formula": "GeSb2Te4", "space_group": "R-3m", "lattice_lengths_A": [4.26, 4.26, 41.25], "face": "(0001)", "cells_in_the_ending": 1, "outer_planes_before_relaxing": "Te, Sb at 1.7 Å", "on_the_relaxed_bare_face": "each element's outermost atom lies at a depth of 0.0 Å for Te, 1.7 Å for Sb and 5.4 Å for Ge", "note": "The lattice lengths are the unstrained crystal's, and the bare levels the strained film's.", "hse06_gap_eV": 0.12, "r2scan_rvv10_gap_without_spin_orbit_coupling_eV": 0.31, "spin_orbit_coupling_included": true, "bare_ionisation_energy_eV": 4.55, "bare_electron_affinity_eV": 4.42}, "fit": "4 cells of GeSb₂Te₄(0001) on 3 of BaMg₂Bi₂(0001), with [11-20] along [1-100], in 61.4 Å² and 101 atoms; the film is strained by −1.2% and −1.2% in the plane and +1.3% along its normal", "values": {"valence_offset_eV": null, "conduction_offset_eV": null, "work_of_separation_J_per_m2": 0.43, "shortest_distance_across_A": 3.01, "interface_dipole_eV": null, "alignment": null}, "standard_errors": {"valence_offset_eV": null, "conduction_offset_eV": null, "interface_dipole_eV": null}, "definitions": {"valence_offset_eV": "The film's valence edge less the substrate's.", "conduction_offset_eV": "The film's conduction edge less the substrate's.", "work_of_separation_J_per_m2": "The energy to part the interface into two relaxed slabs, with the film still strained.", "shortest_distance_across_A": "The shortest distance between an atom of the substrate and one of the film.", "interface_dipole_eV": "How far joining raises the film's levels against the substrate's, from where a common vacuum level puts them.", "standard_errors": "Rough allowances for tied endings, a field in a slab, charge in r²SCAN's bands or a semimetal's gap on the k-mesh. They aren't statistical, and leave out the method's own error."}, "search": ["the learned potential PET-MAD, with D3's dispersion, relaxed 32 placings, and has a work of separation of 0.50 J/m² for this one", "BaMg₂Bi₂ ends, before relaxing and in one cell of its face, in Mg, Bi at 0.9 Å", "GeSb₂Te₄ ends, before relaxing and in one cell of its face, in Te, Sb at 1.7 Å"], "other_endings": [], "bonding": "shortest distance across 3.01 Å (Te–Mg, the film's atom first); contacts within 1.17 times their covalent radii and 0.7 Å of both atoms' shortest: Te–Mg 4.9 per nm² at 3.01–3.02 Å", "structure": {"cell_A": [[0.0, 8.419, 0.0], [-7.291, -4.209, 0.0], [0.0, 0.0, 64.0]], "symbols": "Mg Bi Ba Bi Mg Mg Bi Ba Bi Mg Mg Bi Ba Bi Mg Mg Bi Ba Bi Mg Mg Bi Ba Bi Mg Mg Bi Ba Bi Mg Mg Bi Ba Bi Mg Mg Bi Ba Bi Mg Mg Bi Ba Bi Mg Te Sb Te Ge Te Sb Te Te Sb Te Ge Te Sb Te Te Sb Te Ge Te Sb Te Te Sb Te Ge Te Sb Te Te Sb Te Ge Te Sb Te Te Sb Te Ge Te Sb Te Te Sb Te Ge Te Sb Te Te Sb Te Ge Te Sb Te", "substrate_atoms": 45, "positions_from_the_learned_potential_A": [[-2.43, 1.41, 7.03], [-4.86, 2.81, 7.59], [-4.86, 0.0, 9.89], [-2.43, 1.4, 12.09], [-4.86, 2.81, 13.02], [-2.43, 1.4, 15.04], [-4.86, 2.81, 15.97], [-4.86, 0.0, 18.15], [-2.43, 1.4, 20.34], [-4.86, 2.81, 21.27], [-2.43, 1.4, 23.28], [-4.86, 2.81, 24.22], [-4.86, -0.0, 26.43], [-2.46, 1.38, 28.59], [-4.86, 2.81, 29.45], [-4.86, -2.8, 7.03], [-0.0, 2.81, 7.59], [-7.29, -4.21, 9.89], [-4.86, -2.81, 12.09], [0.0, 2.81, 13.02], [-4.86, -2.81, 15.04], [0.0, 2.81, 15.97], [0.0, 0.0, 18.15], [-4.86, -2.81, 20.34], [0.0, 2.81, 21.27], [-4.86, -2.81, 23.28], [0.0, 2.81, 24.22], [-0.0, 8.42, 26.48], [-4.87, -2.79, 28.58], [-0.01, 2.8, 29.46], [-0.0, 5.61, 7.03], [-2.43, -1.4, 7.59], [-2.43, 4.21, 9.89], [0.0, 5.61, 12.09], [-2.43, 7.02, 13.02], [0.0, 5.61, 15.04], [-2.43, 7.02, 15.97], [-2.43, 4.21, 18.15], [0.0, 5.61, 20.34], [-2.43, 7.02, 21.27], [0.0, 5.61, 23.28], [-2.43, 7.02, 24.22], [-2.43, 4.21, 26.48], [-7.27, 1.38, 28.58], [-2.43, 6.99, 29.46], [-2.44, 4.17, 56.97], [-1.22, 2.07, 55.25], [-3.65, 2.07, 53.21], [-2.44, 4.17, 51.54], [-1.22, 2.07, 49.83], [-0.01, 4.17, 47.8], [-2.44, 4.17, 46.07], [-1.22, 2.07, 43.07], [-3.65, 2.06, 41.34], [-2.44, 4.17, 39.31], [-1.22, 2.07, 37.61], [-0.01, 4.12, 35.9], [-2.43, 4.16, 33.85], [-1.14, 2.1, 32.12], [-2.44, -0.04, 56.97], [-1.22, 6.28, 55.25], [-3.65, 6.28, 53.21], [-2.44, -0.04, 51.54], [-1.22, 6.28, 49.83], [-0.01, 8.38, 47.8], [-2.44, -0.04, 46.07], [-1.22, 6.28, 43.07], [-3.65, 6.27, 41.34], [-2.44, -0.04, 39.31], [-1.22, 6.27, 37.61], [-0.01, 8.38, 35.92], [-2.47, -0.14, 33.92], [-1.29, 6.33, 32.13], [-6.08, 2.07, 56.97], [-4.86, -0.04, 55.25], [-0.01, 4.17, 53.21], [-6.09, 2.07, 51.54], [-4.87, -0.04, 49.83], [-3.65, 2.07, 47.8], [-6.08, 2.07, 46.07], [-4.87, -0.04, 43.07], [-0.01, 4.17, 41.34], [-6.08, 2.07, 39.31], [-4.87, -0.04, 37.61], [-3.69, 2.1, 35.9], [-5.99, 2.08, 33.92], [-4.87, -0.03, 32.15], [-6.08, -2.14, 56.97], [-4.86, 4.17, 55.25], [-0.01, 8.38, 53.21], [-6.09, -2.14, 51.54], [-4.87, 4.17, 49.83], [-3.65, 6.28, 47.8], [-6.08, -2.14, 46.07], [-4.87, 4.17, 43.07], [-0.01, 8.38, 41.34], [-6.08, -2.14, 39.31], [-4.87, 4.17, 37.61], [-3.61, 6.3, 35.9], [-6.14, -2.07, 33.91], [-4.88, 4.09, 32.13]], "relaxed_positions_A": [[-2.43, 1.41, 7.03], [-4.86, 2.81, 7.59], [-4.86, 0.0, 9.89], [-2.43, 1.4, 12.09], [-4.86, 2.81, 13.02], [-2.43, 1.4, 15.04], [-4.86, 2.81, 15.97], [-4.86, 0.0, 18.15], [-2.43, 1.4, 20.34], [-4.86, 2.81, 21.27], [-2.43, 1.4, 23.28], [-4.86, 2.81, 24.22], [-4.86, -0.0, 26.37], [-2.45, 1.38, 28.65], [-4.85, 2.8, 29.41], [-4.86, -2.8, 7.03], [-0.0, 2.81, 7.59], [-7.29, -4.21, 9.89], [-4.86, -2.81, 12.09], [0.0, 2.81, 13.02], [-4.86, -2.81, 15.04], [0.0, 2.81, 15.97], [0.0, 0.0, 18.15], [-4.86, -2.81, 20.34], [0.0, 2.81, 21.27], [-4.86, -2.81, 23.28], [0.0, 2.81, 24.22], [-0.0, 8.41, 26.41], [-4.87, -2.78, 28.64], [-0.01, 2.8, 29.41], [-0.0, 5.61, 7.03], [-2.43, -1.4, 7.59], [-2.43, 4.21, 9.89], [0.0, 5.61, 12.09], [-2.43, 7.02, 13.02], [0.0, 5.61, 15.04], [-2.43, 7.02, 15.97], [-2.43, 4.21, 18.15], [0.0, 5.61, 20.34], [-2.43, 7.02, 21.27], [0.0, 5.61, 23.28], [-2.43, 7.02, 24.22], [-2.43, 4.21, 26.42], [-7.26, 1.39, 28.65], [-2.43, 7.0, 29.41], [-2.44, 4.17, 56.97], [-1.22, 2.06, 55.25], [-3.65, 2.07, 53.22], [-2.44, 4.17, 51.54], [-1.22, 2.07, 49.83], [-0.01, 4.17, 47.8], [-2.44, 4.17, 46.07], [-1.22, 2.07, 43.07], [-3.65, 2.06, 41.35], [-2.44, 4.17, 39.32], [-1.22, 2.06, 37.61], [-0.01, 4.15, 35.9], [-2.44, 4.15, 33.83], [-1.17, 2.1, 32.11], [-2.44, -0.04, 56.97], [-1.22, 6.27, 55.25], [-3.65, 6.28, 53.22], [-2.44, -0.04, 51.54], [-1.22, 6.27, 49.83], [-0.01, 8.38, 47.8], [-2.44, -0.04, 46.07], [-1.22, 6.27, 43.07], [-3.65, 6.27, 41.35], [-2.44, -0.04, 39.32], [-1.22, 6.27, 37.61], [0.0, 8.39, 35.93], [-2.48, -0.16, 33.93], [-1.25, 6.32, 32.11], [-6.08, 2.06, 56.97], [-4.86, -0.04, 55.25], [-0.01, 4.17, 53.22], [-6.08, 2.06, 51.54], [-4.87, -0.04, 49.83], [-3.65, 2.07, 47.8], [-6.08, 2.06, 46.07], [-4.87, -0.04, 43.07], [-0.01, 4.17, 41.35], [-6.08, 2.07, 39.32], [-4.87, -0.04, 37.61], [-3.68, 2.11, 35.9], [-5.98, 2.09, 33.89], [-4.84, -0.02, 32.14], [-6.08, -2.14, 56.97], [-4.86, 4.17, 55.25], [-0.01, 8.38, 53.22], [-6.08, -2.15, 51.54], [-4.87, 4.17, 49.83], [-3.65, 6.28, 47.8], [-6.08, -2.14, 46.07], [-4.87, 4.17, 43.07], [-0.01, 8.38, 41.35], [-6.08, -2.14, 39.32], [-4.87, 4.17, 37.61], [-3.61, 6.29, 35.91], [-6.17, -2.07, 33.92], [-4.87, 4.15, 32.1]], "largest_force_eV_per_A": 0.011}, "notes_on_the_results": {"warnings": ["Spin–orbit coupling may close or invert GeSb₂Te₄'s gap, so its edges may be out by a few tenths of an eV.", "The comparison with measurements had no search of the whole zone, and took every spin–orbit shift from r²SCAN, so it doesn't test how the edges of BaMg₂Bi₂ and GeSb₂Te₄ are found here."], "why_null": "Values of valence_offset_eV, conduction_offset_eV, interface_dipole_eV and alignment that aren't known to be sound are left out."}, "run_times": ["structure search with the learned potential PET-MAD and D3 (101 atoms): 111 s on 16 vCPUs (AMD EPYC).", "r²SCAN+rVV10 potentials and edges of a bulk crystal in our DFT code, 2 runs (5 to 7 atoms): 4 to 18 s each on 16 vCPUs (AMD EPYC, Intel Xeon).", "HSE06 band edges of a bulk crystal in our DFT code, 2 runs (5 to 7 atoms): 9 to 31 s each on 16 vCPUs (AMD EPYC).", "r²SCAN+rVV10 relaxation of a slab in our DFT code, 3 runs (45 to 101 atoms): 85 to 591 s each on 16 vCPUs (Intel Xeon).", "r²SCAN+rVV10 single point of a slab in our DFT code, 3 runs (45 to 101 atoms): 40 to 272 s each on 16 vCPUs (AMD EPYC, Intel Xeon).", "HSE06 band edges of BaMg₂Bi₂, at listed points and over the zone, in our DFT code (5 atoms): 14 s on 16 vCPUs (Intel Xeon).", "HSE06 band edges of BaMg₂Bi₂ over the zone, without and with spin–orbit coupling, each started from r²SCAN, in our DFT code (5 atoms): 392 s on 16 vCPUs (Intel Xeon).", "HSE06 band edges of GeSb₂Te₄, at listed points and over the zone, in our DFT code (7 atoms): 35 s on 16 vCPUs (Intel Xeon).", "HSE06 band edges of GeSb₂Te₄ over the zone, without and with spin–orbit coupling, each started from r²SCAN, in our DFT code (7 atoms): 131 s on 16 vCPUs (Intel Xeon)."]}